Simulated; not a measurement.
{"property": "segregation of a dopant, solute or vacancy to a planar fault", "host": "GaN", "host_structure": "wurtzite", "fault": "I1 stacking fault on (0 0 0 1)", "guest": "Ca on a site of Ga, at a charge of −1", "series": ["Guests on sites of Ga at the I1 stacking fault on (0 0 0 1) in wurtzite GaN"], "definition": "A segregation energy is that of the cell with the guest at a site, less that with it at the reference, 11.3 Å from the fault's middle. A negative one means that the fault binds the guest. The cell has a uniform background of opposite charge, and no free carriers. The record is for this charge alone, which needn't be the stable one. The fault is polar: in r²SCAN an electron's potential energy steps by −0.092 eV across it, as the height rises towards the cation face. So a negative guest lies 0.092 eV higher anywhere below the fault, until free carriers screen the step. Its energies are shifted to count from the crystal on the other side, with the repeated cell's own field taken out. Every method takes r²SCAN's step, so they agree more than they otherwise would.", "method": "r²SCAN, with plane waves and PAW, in a fixed periodic cell of 216 sites, in which the faults lie 23 Å apart and the guest 11.0 Å from its images. The learned potential PET-MAD, which knows no charge, relaxed 24 starts, with the guest or its neighbours pushed off each site. r²SCAN relaxed every atom, from each ideal site, shaken and without symmetry. The plane waves faded out smoothly about a cutoff of 510 eV, with Gaussian smearing of 0.01 eV, and energies are taken to zero width. The k-mesh was 2×2×1, shifted off Γ. The DFT code's search for lower electronic states ran on each final structure, and included magnetic ones. HSE06 and PBEsol repeated the main sites as single points on r²SCAN's structures, at 480 and 480 eV. The structures were scaled by 1.000 for PBEsol, which brings the pure host to that functional's own volume. There is no spin–orbit coupling, and no vibration or temperature. Neighbours are listed out to 2.37 Å, or to 1.22 times the nearest one's distance if that is more.", "known_errors": "No segregation energy has been checked against a measurement. Wider or longer cells moved ten guests' energies by 0.003 eV (3%) on average, and at most by 0.019. A search with about three times the starts, and harder shakes, changed one of 32 cases drawn at random by over 0.01 eV: an interstitial H, by 0.08. None of those guests had a lone pair.", "segregation_energy_on_the_site_nearest_the_fault's_middle_eV": {"r2SCAN": 0.077, "HSE06": 0.073, "PBEsol": 0.08}, "agreement": "The methods agree on the sign. They span 0.007, or 9% of their mean size.", "lowest_site_near_the_fault": {"height_ang": 4.21, "segregation_energy_eV": {"r2SCAN": 0.001, "HSE06": -0.002, "PBEsol": 0.004}}, "sites": [{"height_ang": -0.98, "segregation_energy_eV": {"r2SCAN": 0.077, "HSE06": 0.073, "PBEsol": 0.08}, "r2SCAN": {"without_the_guest": {"stacking": "cubic", "neighbours_ang": "3 N at 1.946, 1 N at 1.955", "bader_charge_e": 1.66}, "neighbours_ang": "3 N at 2.215, 1 N at 2.247", "move_off_the_site_ang": 0.03, "bader_charge_e": 1.44, "gap_on_a_mesh_that_misses_the_band_edges_eV": 2.78}}, {"height_ang": 1.62, "segregation_energy_eV": {"r2SCAN": 0.17, "HSE06": 0.156, "PBEsol": 0.16}, "r2SCAN": {"without_the_guest": {"stacking": "hexagonal", "neighbours_ang": "3 N at 1.947, 1 N at 1.953", "bader_charge_e": 1.66}, "neighbours_ang": "3 N at 2.210, 1 N at 2.226", "move_off_the_site_ang": 0.02, "bader_charge_e": 1.43, "gap_on_a_mesh_that_misses_the_band_edges_eV": 2.83}}, {"height_ang": -3.57, "segregation_energy_eV": {"r2SCAN": 0.117}, "r2SCAN": {"without_the_guest": {"stacking": "hexagonal", "neighbours_ang": "3 N at 1.946, 1 N at 1.953", "bader_charge_e": 1.67}, "neighbours_ang": "3 N at 2.214, 1 N at 2.240", "move_off_the_site_ang": 0.05, "bader_charge_e": 1.44, "gap_on_a_mesh_that_misses_the_band_edges_eV": 2.75}}, {"height_ang": 4.21, "segregation_energy_eV": {"r2SCAN": 0.001, "HSE06": -0.002, "PBEsol": 0.004}, "r2SCAN": {"without_the_guest": {"stacking": "hexagonal", "neighbours_ang": "3 N at 1.946, 1 N at 1.953", "bader_charge_e": 1.67}, "neighbours_ang": "3 N at 2.215, 1 N at 2.243", "move_off_the_site_ang": 0.04, "bader_charge_e": 1.44, "gap_on_a_mesh_that_misses_the_band_edges_eV": 2.84}}, {"height_ang": 9.39, "segregation_energy_eV": {"r2SCAN": 0.0}, "r2SCAN": {"without_the_guest": {"stacking": "hexagonal", "neighbours_ang": "3 N at 1.946, 1 N at 1.953", "bader_charge_e": 1.67}, "neighbours_ang": "3 N at 2.215, 1 N at 2.243", "move_off_the_site_ang": 0.04, "bader_charge_e": 1.44, "gap_on_a_mesh_that_misses_the_band_edges_eV": 2.8}}, {"height_ang": -11.35, "role": "the reference", "stands_at_eV": 0.092, "r2SCAN": {"without_the_guest": {"stacking": "hexagonal", "neighbours_ang": "3 N at 1.946, 1 N at 1.953", "bader_charge_e": 1.67}, "neighbours_ang": "3 N at 2.215, 1 N at 2.243", "move_off_the_site_ang": 0.04, "bader_charge_e": 1.44, "gap_on_a_mesh_that_misses_the_band_edges_eV": 2.77}}], "clean_fault_r2SCAN": {"energy_mJ_per_m2": 25.0, "expansion_along_the_normal_ang": 0.005, "volume_for_each_site_ang3": 11.38}, "perfect_crystal_r2SCAN": {"space_group": "P6_3mc (186)", "unstrained_cell_to_which_the_indices_refer": {"a_ang": 3.184, "b_ang": 3.184, "c_ang": 5.184, "alpha": 90.0, "beta": 90.0, "gamma": 120.0}, "bulk_modulus_at_fixed_shape_and_sites_GPa": 197, "unstrained_gap_eV": 2.37}, "structures_r2SCAN": {"about": "The atoms are those nearest the guest, in Å from it, with z along the fault's normal.", "cell_ang": [[9.551, -5.514, 0.0], [0.0, 11.029, 0.0], [-1.592, 0.919, 23.334]], "at_a_height_of_-0.98_ang": ["Ca 0.000 0.000 0.000", "N 1.822 -1.051 -0.694", "N -1.821 -1.052 -0.694", "N 0.000 2.103 -0.694", "N 0.000 0.000 2.247", "N 0.000 0.000 -3.155", "Ga 1.636 -0.944 -2.571", "Ga -1.636 -0.944 -2.572", "Ga 0.000 1.889 -2.571", "Ga -1.629 -2.784 0.023", "Ga -3.225 -0.019 0.023", "Ga 1.596 2.803 0.023", "Ga 3.226 -0.019 0.023", "Ga 1.630 -2.783 0.023", "Ga -1.595 2.803 0.023", "Ga 0.000 -1.845 2.673", "Ga 1.598 0.923 2.673", "Ga -1.597 0.923 2.673"], "at_the_reference": ["Ca 0.000 0.000 0.000", "N -1.822 -1.052 -0.691", "N 1.822 -1.052 -0.691", "N 0.000 2.104 -0.691", "N 0.000 0.000 2.243", "N 0.000 0.000 -3.152", "Ga -1.636 -0.945 -2.568", "Ga 1.636 -0.945 -2.568", "Ga 0.000 1.889 -2.568", "Ga -1.634 -2.782 0.029", "Ga -3.226 -0.024 0.029", "Ga -1.592 2.806 0.029", "Ga 1.592 2.806 0.029", "Ga 3.226 -0.024 0.029", "Ga 1.634 -2.782 0.029", "Ga -1.597 -0.922 2.672", "Ga 1.598 -0.922 2.672", "Ga 0.000 1.845 2.672"]}, "run_times": ["r²SCAN relaxation of the perfect crystal, in the DFT code (4 atoms): 12 s on 8 vCPUs (AMD EPYC).", "r²SCAN relaxation of a fault, with single points of it and of the perfect crystal, in the DFT code, 2 runs (18 to 38 atoms): 34 to 127 s each on 16 vCPUs (AMD EPYC).", "a search of a guest's sites and forms on the learned potential PET-MAD (216 atoms): 93 s on 16 vCPUs (AMD EPYC).", "r²SCAN runs of the wide cell without a guest, in the DFT code, 2 runs (216 atoms): 27 to 105 s each on 16 vCPUs (AMD EPYC, Intel Xeon).", "r²SCAN relaxation and single point of a guest at one site, in the DFT code, 6 runs (216 atoms): 322 to 718 s each on 16 vCPUs (AMD EPYC, Intel Xeon).", "HSE06 single points on r²SCAN's structures, in the DFT code (216 atoms): 4,160 s on 32 vCPUs (AMD EPYC 9755).", "PBEsol search for the perfect crystal's volume, in the DFT code (4 atoms): 4 s on 8 vCPUs (AMD EPYC).", "PBEsol single points on r²SCAN's structures, in the DFT code, 4 runs (216 atoms): 216 to 354 s each on 16 vCPUs (AMD EPYC 9755, Intel Xeon 6975P-C)."]}